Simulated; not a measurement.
{"material": "Fm-3m ScAs(100) on I-42d AgInSe₂(103)", "family": "metals on semiconductors and insulators", "design": {"substrate": "AgInSe2", "film": "ScAs", "fit": 1}, "method": "One abrupt interface between two stoichiometric slabs in vacuum, at 0 K, with the film strained to the substrate. Indices are on the axes of each space group's standard setting. Each crystal was relaxed beforehand in r²SCAN+rVV10 in VASP. The learned potential PET-MAD ranked its faces and endings, and with D3 chose the arrangement, and but for magnetic metals and some other magnets set the film's thinning and inner displacements and each slab's far face, which DFT holds as they are. r²SCAN+rVV10 in our DFT code (PAW, 480 eV, dipole correction) relaxed up to 6 Å on each side of the interface, and the same atoms of each slab alone, for up to three pairs of endings. The values are those of the pair with the highest work of separation less the cost of its two cuts, which is the potential's less what the bare slabs gain in DFT. Band edges are those of the unstrained bulk crystals in HSE06, plus any spin–orbit shift from r²SCAN in VASP, lined up by the atoms' potentials in each slab's middle, and followed to the interface along any field there.", "check_against_measurements": {"summary": "The barriers were compared with published measurements on 249 pairs, whatever face was measured and with a pair's two barriers related by its measured gap, and were 0.45 eV off for electrons and 0.53 for holes (root mean square), with the largest misses on wide gaps. Their differences between two substrates under one metal beat predicting none, though for electrons only narrowly without the gaps of over 5 eV, but those between two metals on one substrate didn't: they were 0.44 eV off against 0.38, though 70% of those measured at 0.2 eV or more had the right sign. The works were compared with those of 62 pairs, mostly from liquid drops on ceramics or glass and then raised by 28% (the median by which the solid metals' calculated surface energies exceed their liquids' measured surface tensions), and were 0.76 J/m² too high on average, most of all on nitrides, SiC and diamond, and their differences were worse than predicting none (1.04 against 0.54 J/m²). The dipole is unchecked. Where two metals' barriers were calculated to differ by 0.65 eV or more, the measured difference was typically a third of that, so a ranking of metals is the calculation's, and may not hold in real contacts. The 25 electron barriers that were calculated at 0.6 eV or less, with 1.5 eV or more for holes, were 0.5 eV too low on average. About a fifth of the library was added after this comparison: most of its magnets, ordered alloys and semimetals, every crystal of over 24 atoms, and those with Pr, Nd or a noble gas. Eleven electron barriers with those metals, seven of them Cr's, were then 0.77 eV off, or 0.43 without Cr on BN, which was 2.2 eV too low. Three more were stopped unfinished.", "properties": {"electron barrier": {"bar": "missed, with an error in a change of substrate of 0.63 eV, against a bar of 0.40 and 1.31 for predicting no change", "least_change_taken_as_resolved": "0.65 eV"}, "hole barrier": {"bar": "missed, with an error in a change of substrate of 0.80 eV, against a bar of 0.40 and 1.71 for predicting no change", "least_change_taken_as_resolved": "0.8 eV"}}, "failed": {"a barrier's change between two metals on one substrate": "an error of 0.44 eV, against a bar of 0.40 and 0.38 for predicting no change", "work of separation": "an error in a change of 1.04 J/m², against a bar of 0.45 and 0.54 for predicting no change"}}, "known_limit": "Against measurements of liquid metals on crystals with a gap, this method's works of separation did worse than predicting no change. They are those of ideal, clean faces, and can be many times the measured ones, above all on diamond, SiC and nitrides. Our DFT code often warns that a k-mesh, which is shifted off Γ, lacks the crystal's symmetry. For 107 bulk crystals with that warning, the HSE06 gaps were within 0.1 eV of VASP's. Its effect on the slabs is untested.", "warnings": ["Nothing tests how far the two crystals would react in time, or whether this interface could be grown. Other faces, endings or oxygen contents can give very different values."], "caution": "Some of these results are doubtful; see the notes after them.", "substrate": {"formula": "AgInSe2", "space_group": "I-42d", "lattice_lengths_A": [6.128, 6.128, 11.779], "face": "(103)", "cells_in_the_ending": 1, "outer_planes_before_relaxing": "Se, In at 0.4 Å, Se at 0.8 Å, In at 1.3 Å", "on_the_relaxed_bare_face": "each element's outermost atom lies at a depth of 0.0 Å for Se, 1.3 Å for In and 2.3 Å for Ag", "hse06_gap_eV": 0.88, "r2scan_rvv10_gap_without_spin_orbit_coupling_eV": 0.36, "spin_orbit_coupling_included": true, "bare_ionisation_energy_eV": 6.35, "bare_electron_affinity_eV": 5.47}, "film": {"formula": "ScAs", "space_group": "Fm-3m", "lattice_lengths_A": [5.47, 5.47, 5.47], "face": "(100)", "cells_in_the_ending": 1, "outer_planes_before_relaxing": "ScAs, ScAs at 2.7 Å", "on_the_relaxed_bare_face": "each element's outermost atom lies at a depth of 0.0 Å for As and 0.2 Å for Sc", "note": "The lattice lengths are the unstrained crystal's, and the bare levels the strained film's.", "bare_work_function_eV": 4.34}, "fit": "9 cells of ScAs(100) on 2 of AgInSe₂(103), with [011] along [3-1-1], in 133.8 Å² and 202 atoms; the film is strained by +2.6% and −3.1% in the plane and +0.3% along its normal", "values": {"electron_barrier_eV": 0.25, "hole_barrier_eV": 0.63, "work_of_separation_J_per_m2": 0.65, "shortest_distance_across_A": 2.44, "interface_dipole_eV": -1.38}, "standard_errors": {"electron_barrier_eV": 0.2, "hole_barrier_eV": 0.2, "interface_dipole_eV": 0.2}, "definitions": {"electron_barrier_eV": "The substrate's conduction edge less the Fermi level.", "hole_barrier_eV": "The Fermi level less the substrate's valence edge.", "work_of_separation_J_per_m2": "The energy to part the interface into two relaxed slabs, with the film still strained.", "shortest_distance_across_A": "The shortest distance between an atom of the substrate and one of the film.", "interface_dipole_eV": "How far joining raises the film's levels against the substrate's, from where a common vacuum level puts them.", "standard_errors": "Rough allowances for tied endings, a field in a slab, charge in r²SCAN's bands or a semimetal's gap on the k-mesh. They aren't statistical, and leave out the method's own error."}, "search": ["the learned potential PET-MAD, with D3's dispersion, relaxed 32 placings of 2 pairs of endings, and has a work of separation of 0.75 J/m² for this one", "AgInSe₂ ends, before relaxing and in one cell of its face, in Se, In at 0.4 Å, Se at 0.8 Å, In at 1.3 Å", "ScAs ends, before relaxing and in one cell of its face, in ScAs, ScAs at 2.7 Å"], "other_endings": ["in the same DFT with AgInSe₂ ending in Ag, Se at 0.4 Å, Ag at 0.8 Å, Se at 1.2 Å, which ranks 0.13 J/m² behind: electron barrier 0.42 eV, hole barrier 0.46 eV, dipole −1.19 eV and work of separation 0.53 J/m², with a bare ionisation energy of 5.99 eV for AgInSe₂ and As–Ag nearest across (its joined cell's furthest atom, of Ag, moved 2.46 Å; less sure, for a rearranged joined cell and a rearranged bare slab)"], "bonding": "shortest distance across 2.44 Å (As–Se, the film's atom first); contacts within 1.17 times their covalent radii and 0.7 Å of both atoms' shortest: As–Se 0.7 per nm² at 2.44 Å, Sc–Se 4.5 per nm² at 2.61–3.33 Å, As–In 2.2 per nm² at 2.66–2.78 Å, As–Ag 0.7 per nm² at 2.82 Å, Sc–In 1.5 per nm² at 2.91–3.34 Å, Sc–Ag 0.7 per nm² at 3.21 Å", "structure": {"cell_A": [[3.064, 10.917, 0.0], [-12.257, 0.0, 0.0], [0.0, 0.0, 50.4]], "symbols": "Ag Se Ag Se In Se In Se Ag Se Ag Se In Se In Se Ag Se Ag Se In Se In Se Ag Se Ag Se In Se In Se Ag Se Ag Se In Se In Se Ag Se Ag Se In Se In Se Ag Se Ag Se In Se In Se Ag Se Ag Se In Se In Se Ag Se Ag Se In Se In Se Ag Se Ag Se In Se In Se Ag Se Ag Se In Se In Se Ag Se Ag Se In Se In Se Ag Se Ag Se In Se In Se Ag Se Ag Se In Se In Se Sc As Sc As Sc As Sc As Sc As Sc As Sc As Sc As Sc As Sc As Sc As Sc As Sc As Sc As Sc As Sc As Sc As Sc As Sc As Sc As Sc As Sc As Sc As Sc As Sc As Sc As Sc As Sc As Sc As Sc As Sc As Sc As Sc As Sc As Sc As Sc As Sc As Sc As Sc As Sc As Sc As Sc As Sc As Sc As Sc As", "substrate_atoms": 112, "positions_from_the_learned_potential_A": [[-3.19, 5.35, 8.45], [-4.96, 3.89, 7.54], [-3.59, 2.01, 8.75], [-7.76, 10.6, 8.09], [-6.59, 8.93, 9.47], [-7.52, 6.51, 9.71], [-6.04, 4.3, 9.8], [-1.47, 2.22, 10.29], [-5.71, 0.2, 10.44], [-4.6, 9.18, 11.08], [-3.26, 6.95, 11.61], [-4.62, 4.75, 11.95], [-2.99, 2.75, 12.33], [-4.56, 0.7, 12.77], [-6.13, 9.53, 13.18], [-7.66, 7.47, 13.61], [-6.13, 5.36, 14.01], [-1.56, 3.28, 14.42], [-6.13, 1.19, 14.84], [-4.6, 10.0, 15.23], [-3.06, 7.94, 15.66], [-4.56, 5.86, 16.08], [-3.06, 3.77, 16.49], [-4.6, 1.72, 16.92], [-6.13, 10.52, 17.31], [-7.69, 8.44, 17.73], [-6.13, 6.35, 18.14], [-1.53, 4.24, 18.54], [-6.13, 2.19, 18.97], [-1.5, 0.1, 19.38], [-3.06, 8.93, 19.79], [-4.6, 6.88, 20.23], [-3.06, 4.77, 20.62], [-4.63, 2.68, 21.03], [-3.06, 0.6, 21.45], [-7.66, 9.4, 21.84], [-6.13, 7.35, 22.27], [-1.5, 5.26, 22.69], [-6.13, 3.18, 23.1], [-1.53, 1.12, 23.53], [-3.06, 9.93, 23.93], [-4.63, 7.84, 24.34], [-3.23, 5.59, 24.61], [-4.8, 3.64, 25.3], [-3.16, 1.64, 25.44], [-7.38, 10.32, 25.77], [-6.15, 8.12, 26.43], [-7.73, 6.07, 26.86], [-6.2, 4.1, 27.75], [-1.38, 2.02, 27.31], [-4.17, 10.68, 29.34], [-5.22, 8.28, 28.82], [-2.8, 6.78, 29.13], [-4.06, 4.14, 29.18], [-3.11, 1.72, 29.2], [-1.54, 10.57, 29.2], [-9.32, 5.35, 8.45], [-11.09, 3.89, 7.54], [-9.72, 2.01, 8.75], [-1.64, 10.6, 8.09], [-0.47, 8.93, 9.47], [-1.39, 6.51, 9.71], [0.09, 4.3, 9.8], [-7.6, 2.22, 10.29], [-11.83, 0.2, 10.44], [1.53, 9.18, 11.08], [-9.39, 6.95, 11.61], [-10.75, 4.75, 11.95], [-9.12, 2.75, 12.33], [-10.69, 0.7, 12.77], [-0.0, 9.53, 13.18], [-1.53, 7.47, 13.61], [-0.0, 5.36, 14.01], [-7.69, 3.28, 14.42], [-0.0, 1.19, 14.84], [1.53, 10.0, 15.23], [-9.19, 7.94, 15.66], [1.56, 5.86, 16.08], [-9.19, 3.77, 16.49], [-10.72, 1.72, 16.92], [-0.0, 10.52, 17.31], [-1.56, 8.44, 17.73], [-0.0, 6.35, 18.14], [-7.66, 4.24, 18.54], [-0.0, 2.19, 18.97], [-7.63, 0.1, 19.38], [-9.19, 8.93, 19.79], [1.53, 6.88, 20.23], [-9.19, 4.77, 20.62], [-10.76, 2.68, 21.03], [-9.19, 0.6, 21.45], [-1.53, 9.4, 21.84], [-0.0, 7.35, 22.27], [-7.63, 5.26, 22.69], [-0.0, 3.18, 23.1], [-7.66, 1.12, 23.53], [-9.19, 9.93, 23.93], [1.5, 7.84, 24.34], [-9.28, 5.69, 24.7], [-10.76, 3.59, 25.23], [-9.09, 1.61, 25.64], [-1.56, 10.52, 25.91], [-0.04, 8.5, 26.37], [-1.82, 6.63, 26.66], [-0.49, 4.45, 26.86], [-7.84, 1.99, 27.97], [2.87, 10.59, 27.26], [1.47, 8.92, 28.56], [-9.15, 6.94, 28.86], [1.12, 5.2, 28.97], [-9.78, 3.04, 29.31], [-11.47, 1.01, 29.69], [0.12, 2.38, 42.67], [-2.26, 1.16, 42.86], [-2.26, 1.17, 40.05], [0.12, 2.38, 40.03], [0.12, 2.38, 37.31], [-2.26, 1.16, 37.31], [-2.31, 1.18, 34.56], [0.11, 2.36, 34.58], [0.07, 2.42, 31.92], [-2.26, 1.17, 31.75], [-3.63, 3.59, 42.67], [-6.01, 2.38, 42.86], [-6.0, 2.38, 40.05], [-3.62, 3.59, 40.03], [-3.62, 3.59, 37.31], [-6.01, 2.38, 37.31], [-5.97, 2.36, 34.58], [-3.63, 3.6, 34.58], [-3.7, 3.68, 31.81], [-6.02, 2.37, 31.84], [-7.37, 4.81, 42.67], [-9.75, 3.59, 42.86], [-9.75, 3.59, 40.05], [-7.37, 4.8, 40.03], [-7.37, 4.8, 37.31], [-9.75, 3.59, 37.31], [-9.75, 3.59, 34.61], [-7.38, 4.83, 34.59], [-7.26, 4.76, 31.98], [-9.66, 3.54, 31.88], [2.16, 9.66, 42.67], [-0.22, 8.44, 42.86], [-0.22, 8.44, 40.05], [2.16, 9.66, 40.03], [2.16, 9.65, 37.31], [-0.22, 8.44, 37.31], [-0.19, 8.43, 34.56], [2.17, 9.65, 34.48], [2.09, 9.6, 31.75], [-0.2, 8.36, 31.84], [-1.58, 10.87, 42.67], [-3.96, 9.66, 42.86], [-3.96, 9.66, 40.05], [-1.58, 10.87, 40.03], [-1.58, 10.87, 37.31], [-3.96, 9.65, 37.31], [-3.97, 9.65, 34.6], [-1.57, 10.85, 34.58], [-1.6, 10.84, 31.78], [-3.95, 9.64, 31.89], [-8.39, 1.17, 42.67], [-7.71, 10.87, 42.86], [-7.71, 10.87, 40.05], [-8.39, 1.16, 40.03], [-8.39, 1.16, 37.31], [-7.71, 10.87, 37.31], [-7.74, 10.88, 34.6], [-8.4, 1.15, 34.63], [-8.29, 1.12, 32.04], [-7.64, 10.77, 31.7], [1.14, 6.02, 42.67], [-1.24, 4.8, 42.86], [-1.24, 4.81, 40.05], [1.14, 6.02, 40.03], [1.14, 6.01, 37.31], [-1.24, 4.8, 37.31], [-1.23, 4.8, 34.58], [1.18, 6.0, 34.53], [1.09, 5.96, 31.75], [-1.26, 4.76, 31.84], [-2.6, 7.23, 42.67], [-4.98, 6.02, 42.86], [-4.98, 6.02, 40.05], [-2.6, 7.23, 40.03], [-2.6, 7.23, 37.31], [-4.99, 6.01, 37.31], [-5.0, 6.06, 34.6], [-2.6, 7.23, 34.64], [-2.55, 7.21, 32.02], [-4.97, 6.05, 31.91], [-6.35, 8.45, 42.67], [-8.73, 7.23, 42.86], [-8.73, 7.23, 40.05], [-6.35, 8.44, 40.03], [-6.35, 8.44, 37.31], [-8.73, 7.23, 37.31], [-8.73, 7.24, 34.58], [-6.4, 8.49, 34.44], [-6.21, 8.35, 31.49], [-8.68, 7.17, 31.5]], "relaxed_positions_A": [[-3.19, 5.35, 8.45], [-4.96, 3.89, 7.54], [-3.59, 2.01, 8.75], [-7.76, 10.6, 8.09], [-6.59, 8.93, 9.47], [-7.52, 6.51, 9.71], [-6.04, 4.3, 9.8], [-1.47, 2.22, 10.29], [-5.71, 0.2, 10.44], [-4.6, 9.18, 11.08], [-3.26, 6.95, 11.61], [-4.62, 4.75, 11.95], [-2.99, 2.75, 12.33], [-4.56, 0.7, 12.77], [-6.13, 9.53, 13.18], [-7.66, 7.47, 13.61], [-6.13, 5.36, 14.01], [-1.56, 3.28, 14.42], [-6.13, 1.19, 14.84], [-4.6, 10.0, 15.23], [-3.06, 7.94, 15.66], [-4.56, 5.86, 16.08], [-3.06, 3.77, 16.49], [-4.6, 1.72, 16.92], [-6.13, 10.52, 17.31], [-7.69, 8.44, 17.73], [-6.13, 6.35, 18.14], [-1.53, 4.24, 18.54], [-6.13, 2.19, 18.97], [-1.5, 0.1, 19.38], [-3.06, 8.93, 19.79], [-4.6, 6.88, 20.23], [-3.06, 4.77, 20.62], [-4.63, 2.68, 21.03], [-3.06, 0.6, 21.45], [-7.66, 9.4, 21.84], [-6.13, 7.35, 22.27], [-1.5, 5.26, 22.69], [-6.13, 3.18, 23.1], [-1.53, 1.12, 23.53], [-3.06, 9.93, 23.93], [-4.63, 7.84, 24.34], [-3.23, 5.6, 24.62], [-4.78, 3.64, 25.28], [-3.15, 1.64, 25.45], [-7.36, 10.3, 25.76], [-6.13, 8.12, 26.46], [-7.72, 6.07, 26.86], [-6.15, 4.09, 27.7], [-1.38, 2.03, 27.34], [-4.17, 10.74, 29.3], [-5.24, 8.35, 28.85], [-2.74, 6.83, 29.14], [-4.04, 4.14, 29.19], [-3.16, 1.71, 29.19], [-1.54, 10.54, 29.23], [-9.32, 5.35, 8.45], [-11.09, 3.89, 7.54], [-9.72, 2.01, 8.75], [-1.64, 10.6, 8.09], [-0.47, 8.93, 9.47], [-1.39, 6.51, 9.71], [0.09, 4.3, 9.8], [-7.6, 2.22, 10.29], [-11.83, 0.2, 10.44], [1.53, 9.18, 11.08], [-9.39, 6.95, 11.61], [-10.75, 4.75, 11.95], [-9.12, 2.75, 12.33], [-10.69, 0.7, 12.77], [0.0, 9.53, 13.18], [-1.53, 7.47, 13.61], [0.0, 5.36, 14.01], [-7.69, 3.28, 14.42], [0.0, 1.19, 14.84], [1.53, 10.0, 15.23], [-9.19, 7.94, 15.66], [1.56, 5.86, 16.08], [-9.19, 3.77, 16.49], [-10.72, 1.72, 16.92], [0.0, 10.52, 17.31], [-1.56, 8.44, 17.73], [0.0, 6.35, 18.14], [-7.66, 4.24, 18.54], [0.0, 2.19, 18.97], [-7.63, 0.1, 19.38], [-9.19, 8.93, 19.79], [1.53, 6.88, 20.23], [-9.19, 4.77, 20.62], [-10.76, 2.68, 21.03], [-9.19, 0.6, 21.45], [-1.53, 9.4, 21.84], [0.0, 7.35, 22.27], [-7.63, 5.26, 22.69], [0.0, 3.18, 23.1], [-7.66, 1.12, 23.53], [-9.19, 9.93, 23.93], [1.5, 7.84, 24.34], [-9.27, 5.7, 24.72], [-10.77, 3.59, 25.22], [-9.1, 1.61, 25.63], [-1.56, 10.52, 25.91], [-0.04, 8.5, 26.38], [-1.83, 6.65, 26.66], [-0.5, 4.47, 26.85], [-7.85, 2.03, 27.95], [2.88, 10.62, 27.22], [1.48, 8.95, 28.55], [-9.17, 6.94, 28.83], [1.12, 5.2, 28.97], [-9.82, 3.02, 29.3], [-11.47, 0.97, 29.68], [0.12, 2.38, 42.69], [-2.26, 1.16, 42.88], [-2.26, 1.17, 40.07], [0.12, 2.38, 40.05], [0.12, 2.38, 37.33], [-2.26, 1.16, 37.33], [-2.3, 1.18, 34.57], [0.12, 2.36, 34.61], [0.08, 2.41, 31.95], [-2.26, 1.17, 31.76], [-3.63, 3.59, 42.69], [-6.01, 2.38, 42.88], [-6.01, 2.38, 40.07], [-3.62, 3.59, 40.05], [-3.62, 3.59, 37.33], [-6.01, 2.38, 37.33], [-5.97, 2.36, 34.59], [-3.63, 3.59, 34.61], [-3.68, 3.67, 31.84], [-6.02, 2.37, 31.84], [-7.37, 4.81, 42.69], [-9.75, 3.59, 42.88], [-9.75, 3.59, 40.07], [-7.37, 4.8, 40.05], [-7.37, 4.8, 37.33], [-9.75, 3.59, 37.33], [-9.75, 3.59, 34.64], [-7.38, 4.82, 34.62], [-7.27, 4.76, 32.0], [-9.65, 3.52, 31.9], [2.16, 9.66, 42.69], [-0.22, 8.44, 42.88], [-0.22, 8.44, 40.07], [2.16, 9.66, 40.05], [2.16, 9.65, 37.33], [-0.22, 8.44, 37.33], [-0.2, 8.43, 34.57], [2.18, 9.65, 34.5], [2.1, 9.59, 31.75], [-0.19, 8.36, 31.85], [-1.58, 10.87, 42.69], [-3.96, 9.66, 42.88], [-3.96, 9.66, 40.07], [-1.58, 10.87, 40.05], [-1.58, 10.87, 37.33], [-3.96, 9.65, 37.33], [-3.97, 9.64, 34.61], [-1.57, 10.86, 34.61], [-1.6, 10.82, 31.82], [-3.95, 9.63, 31.89], [-8.39, 1.17, 42.69], [-7.71, 10.87, 42.88], [-7.71, 10.87, 40.07], [-8.39, 1.16, 40.05], [-8.39, 1.16, 37.33], [-7.71, 10.87, 37.33], [-7.73, 10.88, 34.63], [-8.4, 1.15, 34.65], [-8.29, 1.11, 32.04], [-7.65, 10.79, 31.72], [1.14, 6.02, 42.69], [-1.24, 4.8, 42.88], [-1.24, 4.81, 40.07], [1.14, 6.02, 40.05], [1.14, 6.01, 37.33], [-1.24, 4.8, 37.33], [-1.24, 4.8, 34.58], [1.18, 5.99, 34.56], [1.1, 5.96, 31.78], [-1.25, 4.76, 31.85], [-2.6, 7.23, 42.69], [-4.98, 6.02, 42.88], [-4.98, 6.02, 40.07], [-2.6, 7.23, 40.05], [-2.6, 7.23, 37.33], [-4.99, 6.01, 37.33], [-4.99, 6.04, 34.6], [-2.59, 7.23, 34.66], [-2.56, 7.2, 32.02], [-4.98, 6.04, 31.91], [-6.35, 8.45, 42.69], [-8.73, 7.23, 42.88], [-8.73, 7.23, 40.07], [-6.35, 8.44, 40.05], [-6.35, 8.44, 37.33], [-8.73, 7.23, 37.33], [-8.73, 7.24, 34.59], [-6.39, 8.48, 34.49], [-6.22, 8.34, 31.53], [-8.68, 7.15, 31.5]], "largest_force_eV_per_A": 0.042}, "notes_on_the_results": {"warnings": ["The Fermi level has reached r²SCAN's own conduction band, whose carriers hold it back, so the barriers are less sure. The edges are read just behind the relaxed atoms.", "ScAs has few states at its Fermi level, which its faces, strain or doping can therefore move, and it's calculated without spin–orbit coupling.", "The joined cell has rearranged, moving an atom of Ag in AgInSe₂ by 1.7 Å, and another search could end elsewhere."]}, "run_times": ["structure search with the learned potential PET-MAD and D3 (202 atoms): 433 s on 16 vCPUs (AMD EPYC).", "r²SCAN+rVV10 potentials and edges of a bulk crystal in our DFT code (8 atoms): 7 s on 16 vCPUs (AMD EPYC).", "HSE06 band edges of a bulk crystal in our DFT code (8 atoms): 14 s on 16 vCPUs (AMD EPYC).", "r²SCAN+rVV10 relaxation of a slab in our DFT code, 5 runs (90 to 202 atoms): 70 to 1,326 s each on 16 vCPUs (Intel Xeon).", "r²SCAN+rVV10 single point of a slab in our DFT code, 2 runs (202 atoms): 543 to 646 s each on 60 vCPUs (AMD EPYC, Intel Xeon).", "r²SCAN+rVV10 single point of a slab in our DFT code, 3 runs (90 to 112 atoms): 287 to 756 s each on 16 vCPUs (Intel Xeon)."]}